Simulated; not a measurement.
{"series": "Selective deposition: Ru(chd)(CO)₃ [tricarbonyl(1,3-cyclohexadiene)ruthenium] on a layer of AcOH [acetic acid] on each surface", "what_changes": "the surface", "about": "These values are gathered from the members' own records, and the series may have further members that aren't given here. A pair of members is compared in the methods that have both. The methods disagree on it if two put it in opposite orders, each by more than any stated margin, and it's otherwise too close to tell if one is within that margin. Signs are counted likewise. A percentage is null where the mean size is within the margin. Agreement between methods doesn't show that they're right.", "quantities": [{"quantity": "the whole precursor's adsorption energy on the full layer, in eV", "methods_and_checks": ["Plane-wave PAW DFT on slabs in the DFT code. Learned potentials proposed the structures, r²SCAN+rVV10 converged them, and any other method is a single point on those. Energies have no zero-point terms. Each member has the fastest of its searched reactions, by transition-state theory at 250 °C and 10 Pa, so the sort can change along the series. A product can fall back until its by-product leaves, or until a further step uses it up, which is assumed to take a second. An H atom that splits off an arriving molecule on a metal is assumed not to return. The layer is one packing in a small periodic cell, on an ideal slab, and a missing molecule repeats in every cell. A real layer has a range of gaps, and boundaries and dirt, and can spread aside to make room. A co-reactant can also change it, as by hydrolysing a silane's remaining ligands. So these numbers don't say whether a real film grows. No barrier in a layer has been checked against a measurement. Forty cases on layers were searched again, from another seed and with twice the effort. In r²SCAN+rVV10, 76 bound states moved by 0.06 eV on average (5% of the binding), and three were lower by 0.2 to 0.9 eV. 126 reactions' tops moved by 0.15 eV (13% of their mean distance from the gas's level): 12 were lower by 0.2 to 1.3 eV, and 14 higher by 0.2 to 1.0. So the fastest rate at 250 °C moved over a hundredfold on 17 of 75 faces. Both searches share their potentials and their rules for sites, and can miss the same path. These are calculated steps on ideal slabs, and no forecast of whether or where a film grows, even where the methods agree. A rule that we built on such steps called 22 of 50 published cases of selective deposition rightly (44%), where always saying “no selectivity” gets 25."], "members": [{"member": "amorphous SiO₂ with 4.1 OH per nm²", "r²SCAN+rVV10": -0.73, "rev-vdW-DF2": -0.63, "optB88-vdW": -0.94, "HSE06-D3(BJ)": -0.75, "ωB97M-V": -0.8}, {"member": "amorphous Si₃N₄ with 4.3 NH₂ and 4.3 NH per nm²", "r²SCAN+rVV10": -0.77, "rev-vdW-DF2": -0.63, "optB88-vdW": -0.95, "HSE06-D3(BJ)": -0.75, "ωB97M-V": -0.88}, {"member": "bare Cu(111)", "r²SCAN+rVV10": -0.41, "rev-vdW-DF2": -0.33, "optB88-vdW": -0.51}, {"member": "bare Ru(0001)", "r²SCAN+rVV10": -0.46, "rev-vdW-DF2": -0.39, "optB88-vdW": -0.59}, {"member": "methylated amorphous SiO₂ (a model of SiOCH), with 2.8 Si–CH₃ and 1.4 OH per nm²", "r²SCAN+rVV10": -0.59, "rev-vdW-DF2": -0.5, "optB88-vdW": -0.77, "HSE06-D3(BJ)": -0.66, "ωB97M-V": -0.63}]}, {"quantity": "the energy of the fastest reaction's top on the full layer, from the reactants, in eV", "methods_and_checks": ["Plane-wave PAW DFT on slabs in the DFT code. Learned potentials proposed the structures, r²SCAN+rVV10 converged them, and any other method is a single point on those. Energies have no zero-point terms. Each member has the fastest of its searched reactions, by transition-state theory at 250 °C and 10 Pa, so the sort can change along the series. A product can fall back until its by-product leaves, or until a further step uses it up, which is assumed to take a second. An H atom that splits off an arriving molecule on a metal is assumed not to return. The layer is one packing in a small periodic cell, on an ideal slab, and a missing molecule repeats in every cell. A real layer has a range of gaps, and boundaries and dirt, and can spread aside to make room. A co-reactant can also change it, as by hydrolysing a silane's remaining ligands. So these numbers don't say whether a real film grows. No barrier in a layer has been checked against a measurement. Forty cases on layers were searched again, from another seed and with twice the effort. In r²SCAN+rVV10, 76 bound states moved by 0.06 eV on average (5% of the binding), and three were lower by 0.2 to 0.9 eV. 126 reactions' tops moved by 0.15 eV (13% of their mean distance from the gas's level): 12 were lower by 0.2 to 1.3 eV, and 14 higher by 0.2 to 1.0. So the fastest rate at 250 °C moved over a hundredfold on 17 of 75 faces. Both searches share their potentials and their rules for sites, and can miss the same path. These are calculated steps on ideal slabs, and no forecast of whether or where a film grows, even where the methods agree. A rule that we built on such steps called 22 of 50 published cases of selective deposition rightly (44%), where always saying “no selectivity” gets 25."], "members": [{"member": "amorphous SiO₂ with 4.1 OH per nm²", "note": "Ru(chd)(CO)₃ → Ru(chd)(CO)₂* + CO.", "r²SCAN+rVV10": 1.0, "rev-vdW-DF2": 1.06, "optB88-vdW": 0.62, "HSE06-D3(BJ)": 0.89, "ωB97M-V": 0.68}, {"member": "bare Cu(111)", "note": "[C₂H₃O₂]* + Ru(chd)(CO)₃ → [C₂H₃O₂]Ru(chd)(CO)₂* + CO, where the inhibitor's group is in square brackets.", "r²SCAN+rVV10": 1.8, "rev-vdW-DF2": 1.8, "optB88-vdW": 1.51}, {"member": "bare Ru(0001)", "note": "[C₂H₃O₂]* + Ru(chd)(CO)₃ → [C₂H₃O₂]Ru(chd)(CO)₂* + CO, where the inhibitor's group is in square brackets.", "rev-vdW-DF2": 1.97, "optB88-vdW": 1.7}, {"member": "methylated amorphous SiO₂ (a model of SiOCH), with 2.8 Si–CH₃ and 1.4 OH per nm²", "note": "Ru(chd)(CO)₃ → Ru(chd)(CO)₂* + CO.", "r²SCAN+rVV10": 0.94, "rev-vdW-DF2": 1.02, "optB88-vdW": 0.69, "HSE06-D3(BJ)": 0.93, "ωB97M-V": 0.76}]}, {"quantity": "the whole precursor's adsorption energy on the layer with one molecule missing, in eV", "methods_and_checks": ["Plane-wave PAW DFT on slabs in the DFT code. Learned potentials proposed the structures, r²SCAN+rVV10 converged them, and any other method is a single point on those. Energies have no zero-point terms. Each member has the fastest of its searched reactions, by transition-state theory at 250 °C and 10 Pa, so the sort can change along the series. A product can fall back until its by-product leaves, or until a further step uses it up, which is assumed to take a second. An H atom that splits off an arriving molecule on a metal is assumed not to return. The layer is one packing in a small periodic cell, on an ideal slab, and a missing molecule repeats in every cell. A real layer has a range of gaps, and boundaries and dirt, and can spread aside to make room. A co-reactant can also change it, as by hydrolysing a silane's remaining ligands. So these numbers don't say whether a real film grows. No barrier in a layer has been checked against a measurement. Forty cases on layers were searched again, from another seed and with twice the effort. In r²SCAN+rVV10, 76 bound states moved by 0.06 eV on average (5% of the binding), and three were lower by 0.2 to 0.9 eV. 126 reactions' tops moved by 0.15 eV (13% of their mean distance from the gas's level): 12 were lower by 0.2 to 1.3 eV, and 14 higher by 0.2 to 1.0. So the fastest rate at 250 °C moved over a hundredfold on 17 of 75 faces. Both searches share their potentials and their rules for sites, and can miss the same path. These are calculated steps on ideal slabs, and no forecast of whether or where a film grows, even where the methods agree. A rule that we built on such steps called 22 of 50 published cases of selective deposition rightly (44%), where always saying “no selectivity” gets 25."], "members": [{"member": "amorphous SiO₂ with 4.1 OH per nm²", "r²SCAN+rVV10": -0.7, "rev-vdW-DF2": -0.57, "optB88-vdW": -0.87, "HSE06-D3(BJ)": -0.7, "ωB97M-V": -0.75}, {"member": "amorphous Si₃N₄ with 4.3 NH₂ and 4.3 NH per nm²", "r²SCAN+rVV10": -0.8, "rev-vdW-DF2": -0.64, "optB88-vdW": -0.97, "HSE06-D3(BJ)": -0.75, "ωB97M-V": -0.9}, {"member": "bare Cu(111)", "r²SCAN+rVV10": -0.68, "rev-vdW-DF2": -0.54, "optB88-vdW": -0.79}, {"member": "bare Ru(0001)", "r²SCAN+rVV10": -0.52, "rev-vdW-DF2": -0.36, "optB88-vdW": -0.63}]}, {"quantity": "the energy of the fastest reaction's top on the layer with one molecule missing, from the reactants, in eV", "methods_and_checks": ["Plane-wave PAW DFT on slabs in the DFT code. Learned potentials proposed the structures, r²SCAN+rVV10 converged them, and any other method is a single point on those. Energies have no zero-point terms. Each member has the fastest of its searched reactions, by transition-state theory at 250 °C and 10 Pa, so the sort can change along the series. A product can fall back until its by-product leaves, or until a further step uses it up, which is assumed to take a second. An H atom that splits off an arriving molecule on a metal is assumed not to return. The layer is one packing in a small periodic cell, on an ideal slab, and a missing molecule repeats in every cell. A real layer has a range of gaps, and boundaries and dirt, and can spread aside to make room. A co-reactant can also change it, as by hydrolysing a silane's remaining ligands. So these numbers don't say whether a real film grows. No barrier in a layer has been checked against a measurement. Forty cases on layers were searched again, from another seed and with twice the effort. In r²SCAN+rVV10, 76 bound states moved by 0.06 eV on average (5% of the binding), and three were lower by 0.2 to 0.9 eV. 126 reactions' tops moved by 0.15 eV (13% of their mean distance from the gas's level): 12 were lower by 0.2 to 1.3 eV, and 14 higher by 0.2 to 1.0. So the fastest rate at 250 °C moved over a hundredfold on 17 of 75 faces. Both searches share their potentials and their rules for sites, and can miss the same path. These are calculated steps on ideal slabs, and no forecast of whether or where a film grows, even where the methods agree. A rule that we built on such steps called 22 of 50 published cases of selective deposition rightly (44%), where always saying “no selectivity” gets 25."], "members": [{"member": "amorphous SiO₂ with 4.1 OH per nm²", "note": "Ru(chd)(CO)₃ → Ru(chd)(CO)₂* + CO, at another place.", "r²SCAN+rVV10": 0.95, "rev-vdW-DF2": 1.05, "optB88-vdW": 0.61, "HSE06-D3(BJ)": 0.91, "ωB97M-V": 0.65}, {"member": "amorphous Si₃N₄ with 4.3 NH₂ and 4.3 NH per nm²", "note": "Ru(chd)(CO)₃ → Ru(chd)(CO)₂* + CO.", "r²SCAN+rVV10": 0.88, "rev-vdW-DF2": 1.05, "optB88-vdW": 0.6, "HSE06-D3(BJ)": 0.93, "ωB97M-V": 0.61}, {"member": "bare Cu(111)", "note": "[C₂H₃O₂]* + Ru(chd)(CO)₃ → [C₂H₃O₂]Ru(chd)(CO)₂* + CO, where the inhibitor's group is in square brackets.", "rev-vdW-DF2": 1.52, "optB88-vdW": 1.23}, {"member": "bare Ru(0001)", "note": "Ru(chd)(CO)₃ → C₉H₇O₃Ru* + H*, by C–H scission. Its product has a RuC₉H₇O₃ with no bond to the face or the layer. Whether that would stay wasn't calculated.", "r²SCAN+rVV10": 1.28, "rev-vdW-DF2": 1.53, "optB88-vdW": 1.25}]}]}